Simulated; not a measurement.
{"material": "P6₃/mmc C(0001) on P-3m1 HfSe₂(0001)", "family": "metals on semiconductors and insulators", "design": {"substrate": "HfSe2", "film": "C P6_3/mmc", "fit": 1}, "method": "One abrupt interface between two stoichiometric slabs in vacuum, at 0 K, with the film strained to the substrate. Indices are on the axes of each space group's standard setting. Each crystal was relaxed beforehand in r²SCAN+rVV10 in VASP. The learned potential PET-MAD ranked its faces and endings, and with D3 chose the arrangement, and but for magnetic metals and some other magnets set the film's thinning and inner displacements and each slab's far face, which DFT holds as they are. r²SCAN+rVV10 in our DFT code (PAW, 480 eV, dipole correction) relaxed up to 6 Å on each side of the interface, and the same atoms of each slab alone, for up to three pairs of endings. The values are those of the pair with the highest work of separation less the cost of its two cuts, which is the potential's less what the bare slabs gain in DFT. Band edges are those of the unstrained bulk crystals in HSE06, plus any spin–orbit shift from r²SCAN in VASP, lined up by the atoms' potentials in each slab's middle, and followed to the interface along any field there.", "check_against_measurements": {"summary": "The barriers were compared with published measurements on 249 pairs, whatever face was measured and with a pair's two barriers related by its measured gap, and were 0.45 eV off for electrons and 0.53 for holes (root mean square), with the largest misses on wide gaps. Their differences between two substrates under one metal beat predicting none, though for electrons only narrowly without the gaps of over 5 eV, but those between two metals on one substrate didn't: they were 0.44 eV off against 0.38, though 70% of those measured at 0.2 eV or more had the right sign. The works were compared with those of 62 pairs, mostly from liquid drops on ceramics or glass and then raised by 28% (the median by which the solid metals' calculated surface energies exceed their liquids' measured surface tensions), and were 0.76 J/m² too high on average, most of all on nitrides, SiC and diamond, and their differences were worse than predicting none (1.04 against 0.54 J/m²). The dipole is unchecked. Where two metals' barriers were calculated to differ by 0.65 eV or more, the measured difference was typically a third of that, so a ranking of metals is the calculation's, and may not hold in real contacts. The 25 electron barriers that were calculated at 0.6 eV or less, with 1.5 eV or more for holes, were 0.5 eV too low on average. About a fifth of the library was added after this comparison: most of its magnets, ordered alloys and semimetals, every crystal of over 24 atoms, and those with Pr, Nd or a noble gas. Eleven electron barriers with those metals, seven of them Cr's, were then 0.77 eV off, or 0.43 without Cr on BN, which was 2.2 eV too low. Three more were stopped unfinished.", "properties": {"electron barrier": {"bar": "missed, with an error in a change of substrate of 0.63 eV, against a bar of 0.40 and 1.31 for predicting no change", "least_change_taken_as_resolved": "0.65 eV"}, "hole barrier": {"bar": "missed, with an error in a change of substrate of 0.80 eV, against a bar of 0.40 and 1.71 for predicting no change", "least_change_taken_as_resolved": "0.8 eV"}}, "failed": {"a barrier's change between two metals on one substrate": "an error of 0.44 eV, against a bar of 0.40 and 0.38 for predicting no change", "work of separation": "an error in a change of 1.04 J/m², against a bar of 0.45 and 0.54 for predicting no change"}}, "known_limit": "Against measurements of liquid metals on crystals with a gap, this method's works of separation did worse than predicting no change. They are those of ideal, clean faces, and can be many times the measured ones, above all on diamond, SiC and nitrides.", "warnings": ["Nothing tests how far the two crystals would react in time, or whether this interface could be grown. Other faces, endings or oxygen contents can give very different values."], "caution": "Some of these results are doubtful; see the notes after them.", "substrate": {"formula": "HfSe2", "space_group": "P-3m1", "lattice_lengths_A": [3.755, 3.755, 6.19], "face": "(0001)", "cells_in_the_ending": 1, "outer_planes_before_relaxing": "Se, Hf at 1.6 Å", "on_the_relaxed_bare_face": "each element's outermost atom lies at a depth of 0.0 Å for Se and 1.6 Å for Hf", "hse06_gap_eV": 1.0, "r2scan_rvv10_gap_without_spin_orbit_coupling_eV": 0.78, "spin_orbit_coupling_included": true, "bare_ionisation_energy_eV": 5.87, "bare_electron_affinity_eV": 4.87}, "film": {"formula": "C", "space_group": "P6_3/mmc", "lattice_lengths_A": [2.456, 2.456, 6.64], "face": "(0001)", "cells_in_the_ending": 1, "outer_planes_before_relaxing": "C₂, C₂ at 3.3 Å", "note": "The lattice lengths are the unstrained crystal's, and the bare levels the strained film's.", "bare_work_function_eV": 4.32}, "fit": "7 cells of C(0001) on 3 of HfSe₂(0001), with [5-4-10] along [1-100], in 36.6 Å² and 92 atoms; the film is strained by +0.1% and +0.1% in the plane and +0.3% along its normal", "values": {"electron_barrier_eV": 0.24, "hole_barrier_eV": 0.76, "work_of_separation_J_per_m2": 0.32, "shortest_distance_across_A": 3.48, "interface_dipole_eV": -0.79}, "standard_errors": {"electron_barrier_eV": 0.2, "hole_barrier_eV": 0.2, "interface_dipole_eV": 0.2}, "definitions": {"electron_barrier_eV": "The substrate's conduction edge less the Fermi level.", "hole_barrier_eV": "The Fermi level less the substrate's valence edge.", "work_of_separation_J_per_m2": "The energy to part the interface into two relaxed slabs, with the film still strained.", "shortest_distance_across_A": "The shortest distance between an atom of the substrate and one of the film.", "interface_dipole_eV": "How far joining raises the film's levels against the substrate's, from where a common vacuum level puts them.", "standard_errors": "Rough allowances for tied endings, a field in a slab, charge in r²SCAN's bands or a semimetal's gap on the k-mesh. They aren't statistical, and leave out the method's own error."}, "search": ["the learned potential PET-MAD, with D3's dispersion, relaxed 32 placings, and has a work of separation of 0.32 J/m² for this one", "HfSe₂ ends, before relaxing and in one cell of its face, in Se, Hf at 1.6 Å", "C ends, before relaxing and in one cell of its face, in C₂, C₂ at 3.3 Å"], "other_endings": [], "bonding": "shortest distance across 3.48 Å (C–Se, the film's atom first); contacts within 1.17 times their covalent radii and 0.7 Å of both atoms' shortest: none", "structure": {"cell_A": [[0.0, 6.503, 0.0], [-5.632, -3.252, 0.0], [0.0, 0.0, 50.4]], "symbols": "Se Hf Se Se Hf Se Se Hf Se Se Hf Se Se Hf Se Se Hf Se Se Hf Se Se Hf Se Se Hf Se Se Hf Se Se Hf Se Se Hf Se C C C C C C C C C C C C C C C C C C C C C C C C C C C C C C C C C C C C C C C C C C C C C C C C C C C C C C C C", "substrate_atoms": 36, "positions_from_the_learned_potential_A": [[-1.88, 1.08, 7.41], [-3.76, -0.01, 8.96], [-3.76, 2.17, 10.51], [-1.88, 1.08, 13.62], [-3.75, 0.0, 15.18], [-3.75, 2.17, 16.73], [-1.88, 1.08, 19.81], [-3.75, 0.0, 21.37], [-3.75, 2.17, 22.92], [-1.86, 1.08, 26.03], [-3.74, -0.0, 27.58], [-3.74, 2.17, 29.13], [-3.76, -2.17, 7.41], [-0.0, 6.5, 8.96], [-0.0, 2.17, 10.51], [-3.75, -2.17, 13.62], [0.0, 0.0, 15.18], [-0.0, 2.17, 16.73], [-3.75, -2.17, 19.81], [0.0, 0.0, 21.37], [-0.0, 2.17, 22.92], [-3.74, 4.33, 26.03], [-5.62, 3.25, 27.58], [-5.62, -1.08, 29.14], [-0.0, 4.33, 7.41], [-1.88, 3.25, 8.96], [-1.88, -1.08, 10.51], [-0.0, 4.34, 13.62], [-1.88, 3.25, 15.18], [-1.88, 5.42, 16.73], [-0.0, 4.34, 19.81], [-1.88, 3.25, 21.37], [-1.88, 5.42, 22.92], [-5.62, 1.08, 26.03], [-1.87, 3.25, 27.58], [-1.87, 5.42, 29.13], [-3.06, 0.61, 42.99], [-2.8, -0.78, 42.99], [-3.08, 0.61, 39.49], [-1.74, 0.14, 39.49], [-3.12, 0.6, 36.01], [-2.86, -0.8, 36.01], [-3.17, 0.6, 32.56], [-1.83, 0.14, 32.56], [-0.65, 1.07, 42.99], [-0.38, 6.18, 42.99], [-0.66, 1.07, 39.49], [-4.95, -2.65, 39.49], [-0.71, 1.06, 36.01], [-0.44, 6.17, 36.01], [-0.76, 1.07, 32.56], [-5.05, -2.65, 32.56], [-1.45, 5.26, 42.99], [-1.19, 3.86, 42.99], [-1.47, 5.25, 39.49], [-0.13, 4.79, 39.49], [-1.52, 5.24, 36.01], [-1.25, 3.85, 36.01], [-1.56, 5.25, 32.57], [-0.22, 4.78, 32.56], [-3.87, -1.71, 42.99], [-3.6, 3.4, 42.99], [-3.88, -1.72, 39.49], [-2.54, 4.32, 39.49], [-3.93, -1.72, 36.01], [-3.66, 3.39, 36.01], [-3.98, -1.72, 32.56], [-2.64, 4.32, 32.56], [-4.67, 2.47, 42.99], [-4.4, 1.08, 42.99], [-4.69, 2.46, 39.49], [-3.35, 2.0, 39.49], [-4.73, 2.46, 36.01], [-4.47, 1.06, 36.01], [-4.78, 2.46, 32.57], [-3.44, 1.99, 32.57], [-5.48, 0.15, 42.99], [-5.21, -1.25, 42.99], [-5.49, 0.14, 39.49], [-4.15, -0.32, 39.49], [-5.54, 0.13, 36.01], [-5.27, -1.26, 36.01], [-5.59, 0.14, 32.56], [-4.25, -0.33, 32.56], [-2.26, 2.93, 42.99], [-1.99, 1.54, 42.99], [-2.27, 2.93, 39.49], [-0.93, 2.46, 39.49], [-2.32, 2.92, 36.01], [-2.05, 1.53, 36.01], [-2.37, 2.92, 32.56], [-1.03, 2.46, 32.56]], "relaxed_positions_A": [[-1.88, 1.08, 7.41], [-3.76, -0.01, 8.96], [-3.76, 2.17, 10.51], [-1.88, 1.08, 13.62], [-3.75, 0.0, 15.18], [-3.75, 2.17, 16.73], [-1.88, 1.08, 19.81], [-3.75, 0.0, 21.37], [-3.75, 2.17, 22.92], [-1.87, 1.08, 26.03], [-3.75, -0.01, 27.58], [-3.75, 2.16, 29.14], [-3.76, -2.17, 7.41], [-0.0, 6.5, 8.96], [-0.0, 2.17, 10.51], [-3.75, -2.17, 13.62], [0.0, 0.0, 15.18], [0.0, 2.17, 16.73], [-3.75, -2.17, 19.81], [0.0, 0.0, 21.37], [0.0, 2.17, 22.92], [-3.75, 4.33, 26.03], [-5.62, 3.24, 27.58], [-5.62, -1.09, 29.14], [-0.0, 4.33, 7.41], [-1.88, 3.25, 8.96], [-1.88, -1.08, 10.51], [0.0, 4.34, 13.62], [-1.88, 3.25, 15.18], [-1.88, 5.42, 16.73], [0.0, 4.34, 19.81], [-1.88, 3.25, 21.37], [-1.88, 5.42, 22.92], [-5.62, 1.07, 26.03], [-1.87, 3.24, 27.58], [-1.87, 5.41, 29.14], [-3.06, 0.6, 42.83], [-2.79, -0.8, 42.82], [-3.07, 0.59, 39.32], [-1.73, 0.13, 39.32], [-3.14, 0.6, 35.97], [-2.87, -0.79, 35.97], [-3.16, 0.6, 32.6], [-1.82, 0.13, 32.6], [-0.64, 1.06, 42.83], [-0.38, 6.17, 42.82], [-0.66, 1.06, 39.32], [-4.95, -2.66, 39.32], [-0.73, 1.07, 35.97], [-0.46, 6.18, 35.97], [-0.75, 1.06, 32.59], [-5.04, -2.65, 32.59], [-1.45, 5.24, 42.83], [-1.18, 3.85, 42.82], [-1.46, 5.24, 39.32], [-0.12, 4.78, 39.32], [-1.53, 5.25, 35.97], [-1.26, 3.85, 35.97], [-1.55, 5.25, 32.6], [-0.21, 4.78, 32.6], [-3.86, -1.72, 42.83], [-3.6, 3.39, 42.82], [-3.88, -1.73, 39.32], [-2.54, 4.31, 39.32], [-3.94, -1.72, 35.97], [-3.67, 3.39, 35.97], [-3.96, -1.72, 32.59], [-2.63, 4.31, 32.6], [-4.67, 2.46, 42.83], [-4.4, 1.06, 42.82], [-4.68, 2.45, 39.32], [-3.34, 1.99, 39.32], [-4.75, 2.46, 35.97], [-4.48, 1.07, 35.97], [-4.77, 2.46, 32.6], [-3.43, 1.99, 32.6], [-5.47, 0.13, 42.83], [-5.2, -1.26, 42.82], [-5.49, 0.13, 39.32], [-4.14, -0.33, 39.32], [-5.55, 0.14, 35.97], [-5.28, -1.26, 35.97], [-5.58, 0.14, 32.59], [-4.23, -0.33, 32.59], [-2.25, 2.92, 42.83], [-1.99, 1.53, 42.82], [-2.27, 2.92, 39.32], [-0.93, 2.45, 39.32], [-2.33, 2.92, 35.97], [-2.06, 1.53, 35.97], [-2.36, 2.92, 32.6], [-1.02, 2.46, 32.6]], "largest_force_eV_per_A": 0.078}, "notes_on_the_results": {"warnings": ["The Fermi level has reached r²SCAN's own conduction band, whose carriers hold it back, so the barriers are less sure. The edges are read just behind the relaxed atoms.", "C has few states at its Fermi level, which its faces, strain or doping can therefore move, and it's calculated without spin–orbit coupling. On this k-mesh its slab shows a gap of 0.18 eV, within which that level is unsure, and the standard errors allow half of it."]}, "run_times": ["structure search with the learned potential PET-MAD and D3 (92 atoms): 362 s on 16 vCPUs (Intel Xeon).", "r²SCAN+rVV10 potentials and edges of a bulk crystal in our DFT code (3 atoms): 3 s on 16 vCPUs (AMD EPYC).", "HSE06 band edges of a bulk crystal in our DFT code (3 atoms): 6 s on 16 vCPUs (AMD EPYC).", "r²SCAN+rVV10 relaxation of a slab in our DFT code, 3 runs (36 to 92 atoms): 40 to 523 s each on 16 vCPUs (AMD EPYC, Intel Xeon).", "r²SCAN+rVV10 single point of a slab in our DFT code (92 atoms): 392 s on 60 vCPUs (Intel Xeon).", "r²SCAN+rVV10 single point of a slab in our DFT code, 2 runs (36 to 56 atoms): 151 to 181 s each on 16 vCPUs (Intel Xeon)."]}